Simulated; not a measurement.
{"formula": "Y3BiO3", "space_group": "C2/m", "property": "Seebeck coefficient against doping and temperature", "of": {"carriers": "electrons"}, "method": {"name": "Boltzmann equation at a constant relaxation time, on r²SCAN's bands with spin–orbit coupling", "program": "The DFT code and BoltzTraP2 26.3.1", "known_error": "In our tests on 18 doped crystals with gaps under 1 eV in r²SCAN, it missed 76 measured coefficients by 24 μV/K in the median, and nine in ten by under 100. Our checks add no k-points between the lines that a note describes, so a value can occasionally be off by several times what they show, above all where many bands cross near an edge, as in a supercell."}, "notes": ["The undoped values hang on the gap, and the coefficient above all on the assumption that electrons and holes have the same relaxation time. At 300 K they hold only for a perfect crystal, since a real one's defects can outnumber so few carriers.", "Each mass is that of one parabolic band with as many electrons and the same conductivity or Seebeck coefficient. Those are of the electrons alone, and count the undoped crystal's own among them.", "While one sign of carrier conducts, the coefficient depends on how the relaxation time changes with energy, and not on its length. The second set of values has scattering in proportion to the density of states, which in doped crystals missed measurements by more, nearly always falling short, and sometimes had the wrong sign.", "Doping only moves the Fermi level in the static crystal's bands, which is crude at 10²¹ per cm³. Phonon drag and polarons are left out, and whether the crystal can be so doped or so heated isn't calculated."], "caution": "Some of these results are doubtful; see the notes after them.", "values": {"net_doping_per_cm3": [1e+18, 1e+19, 1e+20, 1e+21], "seebeck_coefficient_microvolt_per_K": {"300 K": [-664, -468, -274, -97], "600 K": [345, -91, -328, -140], "900 K": [281, 257, -120, -168]}, "seebeck_coefficient_with_scattering_by_density_of_states_microvolt_per_K": {"300 K": [-606, -418, -230, -108], "600 K": [451, 301, -309, -171], "900 K": [330, 334, 142, -176]}, "seebeck_coefficient_by_axis_microvolt_per_K": {"best conducting": {"300 K": [-659, -461, -266, -82], "600 K": [443, 156, -317, -165], "900 K": [334, 329, 30, -186]}, "second": {"300 K": [-662, -470, -276, -114], "600 K": [-402, -481, -337, -115], "900 K": [-286, -319, -330, -147]}, "third": {"300 K": [-688, -490, -293, -100], "600 K": [-162, -445, -336, -134], "900 K": [-133, -189, -330, -166]}}, "conductivity_over_relaxation_time_1e18_per_ohm_m_s": {"300 K": [0.015, 0.14, 1.4, 11], "600 K": [0.27, 0.2, 1.1, 10], "900 K": [2.1, 1.8, 1.5, 9.6]}, "conductivity_over_relaxation_time_by_axis_1e18_per_ohm_m_s": {"best conducting": {"300 K": [0.022, 0.22, 2.1, 16], "600 K": [0.71, 0.37, 1.5, 13], "900 K": [5.7, 4.8, 2.6, 13]}, "second": {"300 K": [0.015, 0.15, 1.5, 12], "600 K": [0.071, 0.18, 1.4, 13], "900 K": [0.39, 0.44, 1.3, 11]}, "third": {"300 K": [0.0062, 0.062, 0.61, 5.6], "600 K": [0.034, 0.063, 0.53, 4.8], "900 K": [0.2, 0.21, 0.52, 4.4]}}, "undoped_seebeck_coefficient_microvolt_per_K": {"300 K": 638, "600 K": 374, "900 K": 282}, "undoped_seebeck_coefficient_with_scattering_by_density_of_states_microvolt_per_K": {"300 K": 822, "600 K": 448, "900 K": 330}, "undoped_seebeck_coefficient_by_axis_microvolt_per_K": {"best conducting": {"300 K": 796, "600 K": 450, "900 K": 334}, "second": {"300 K": -612, "600 K": -358, "900 K": -282}, "third": {"300 K": -8, "600 K": -90, "900 K": -126}}, "undoped_conductivity_over_relaxation_time_1e18_per_ohm_m_s": {"300 K": 0.0014, "600 K": 0.3, "900 K": 2.1}, "undoped_conductivity_over_relaxation_time_by_axis_1e18_per_ohm_m_s": {"best conducting": {"300 K": 0.0036, "600 K": 0.82, "900 K": 5.8}, "second": {"300 K": 0.00037, "600 K": 0.064, "900 K": 0.38}, "third": {"300 K": 0.00018, "600 K": 0.033, "900 K": 0.2}}, "undoped_carriers_of_each_sign_per_cm3": {"300 K": 1.3e+16, "600 K": 3.1e+18, "900 K": 2.3e+19}, "fermi_level_above_the_conduction_band_bottom_eV": {"300 K": [-0.14, -0.08, -0.02, 0.07], "600 K": [-0.27, -0.21, -0.09, 0.06], "900 K": [-0.29, -0.28, -0.17, 0.03]}, "conductivity_mass_in_electron_masses": {"300 K": [1.9, 1.9, 2.0, 2.5], "600 K": [2.4, 2.5, 2.5, 2.8], "900 K": [2.7, 2.7, 2.8, 3.0]}, "seebeck_mass_in_electron_masses": {"300 K": [3.8, 3.8, 3.8, 3.5], "600 K": [3.2, 3.2, 3.1, 2.8], "900 K": [2.7, 2.7, 2.7, 2.5]}, "highest_power_factor_over_relaxation_time_1e10_W_per_m_K2_s": {"300 K": 14, "600 K": 21, "900 K": 27}, "doping_at_that_power_factor_per_cm3": {"300 K": 4e+20, "600 K": 6e+20, "900 K": 1e+21}, "seebeck_coefficient_at_that_power_factor_microvolt_per_K": {"300 K": -167, "600 K": -182, "900 K": -168}, "gap_of_these_bands_eV": 0.46}, "structure": {"cell": {"a": 13.114, "b": 3.897, "c": 11.737, "beta": 118.43}, "sites": [["Y", "4i", 0.1221, 0, 0.4403], ["Y", "4i", 0.1291, 0, 0.9038], ["Y", "4i", 0.3459, 0, 0.795], ["Bi", "4i", 0.3815, 0, 0.3197], ["O", "4i", 0.0623, 0, 0.1911], ["O", "4i", 0.3108, 0, 0.5922], ["O", "4i", 0.3374, 0, 0.9857]], "relaxed_in": "r²SCAN", "starting_structure": "a guess, made by putting other elements into another crystal's structure, and relaxing or resizing it with learned potentials"}, "ground_state": {"method": "r²SCAN", "program": "dft", "energy_above_hull_meV_per_atom": 36, "magnetic_order": "none"}, "notes_on_the_results": {"notes": ["The undoped crystal's own electrons and holes change the coefficient by 10 μV/K or more up to 10¹⁹ per cm³ at 600 K and up to 10²⁰ at 900 K, and the second set's often at heavier doping and lower temperature too. Those values, of which some even have their sign reversed, hang on the gap, and on giving electrons and holes the same relaxation time. r²SCAN usually makes a gap too narrow. HSE06 gives these bands a gap of 0.70 eV.", "The bands have a gap of 0.46 eV, against a gap of 0.48 eV without spin–orbit coupling.", "Within 0.3 eV of their bottom, the conduction bands have minima at a point near k = (1, 0.33, 0) (2 valleys) and at a point near k = (0.1, 0.35, 0.29) (2 valleys, 0.30 eV higher). Here k is in the reciprocal axes of the conventional cell. Valleys with a barrier of under 15 meV between them count as one. Where two bands cross, the interpolation can make the crossing look like a valley.", "The sums count the calculated bands' states within 1.2 eV of the band edges, with BoltzTraP2's limit on the Fermi function's argument (fd._FD_XMAX) set to 60. For the second set, our script finds the mean squared velocity at each energy in bins of 0.005 meV, on up to eight randomly shifted k-meshes.", "BoltzTraP2 interpolated the bands from 1,998 k-points that symmetry leaves distinct, and misses further points near the edges by about 1 meV. The crystal's lattice planes lie up to 10.3 Å apart, so each k-point near a band edge was put on a line of 16 across the zone, at right angles to those planes. As a check, the sums were repeated with lines of half as many, and with a Fourier series that is smoother from one line to the next, each time with other random shifts. That changes the given tables of Seebeck coefficients and conductivities by 1% or less, with a coefficient's size taken as at least 86 μV/K and at most 500.", "The values without an axis are for grains of all orientations side by side. In so low a symmetry the axes are the conductivity's principal ones, which are found anew at each doping and temperature. It can conduct under 5% as well along the third as it does at best, so the coefficient there is of little use, and a few carriers of the other sign can set it.", "The highest power factor is sought among the dopings of 10¹⁷ to 10²¹ per cm³ that give the coefficient the carriers' own sign, and leave the Fermi level within 0.5 eV of the gap. At 900 K it is still rising at one of those limits.", "The remaining notes are on the crystal's structure and ground state.", "In r²SCAN, a gap as narrow as this crystal's is often half the real one, or less."]}, "run_times": {"this_property": ["r²SCAN+SOC single point with band energies, 10 runs (14 atoms, 80 k-points): from 30 s (bands at 51 k-points) to 5.3 min (bands at 225 k-points) on 16 vCPUs, summing to 18 min.", "BoltzTraP2, band interpolation and Boltzmann transport (14 atoms, 9 bands, 1,998 irreducible k-points): 2.4 min on 16 vCPUs (AMD EPYC).", "BoltzTraP2, band interpolation and Boltzmann transport, 2 runs (14 atoms, 9 bands): 2.1 min (1,998 irreducible k-points) and 2.1 min (1,224 irreducible k-points) on 4 vCPUs (AMD EPYC).", "BoltzTraP2, band interpolation and search for valleys (14 atoms, 9 bands, 657 irreducible k-points): 21 s on 4 vCPUs (AMD EPYC).", "Together these used 5.8 vCPU-hours."]}}